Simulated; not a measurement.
{"formula": "Hf3Pd12Ga", "space_group": "P4/mmm", "property": "orbital make-up of the electronic states", "method": {"name": "r²SCAN, with Löwdin's projections of the states", "program": "our DFT code", "known_error": "In our tests on 61 crystals, our DFT code and VASP agreed within 0.05 eV on a centre and 1 point on a share nine times in ten, but another choice of orbitals often changes a share by 10 to 60% of itself, and typically moves a centre by 0.1 eV, or by 0.3 for an early metal's d and 0.7 for a metal's p."}, "notes": ["Our DFT code projects the states on free atoms' orbitals, made orthogonal by Löwdin's method, and our own script averages over energy, so counts and shares are approximate.", "A shell's centre is the mean energy of the middle 80% of its filled states, over all its element's atoms, and its marks are the means around their 10% and 90% points. Its count includes its share of the bonds, so a formally empty shell has one too.", "Energies are from the Fermi level, and states are counted down to −12 eV, or −17 for Hf 5d, Ga 4s and Ga 4p. A shell may have gaps between its marks, so its centre is a mean and needn't be a level. Weight in a distant band can pull a mark far out, and the centre too.", "Densities of states are of both spins, and are converged to about 5%, except beside narrow peaks and in dips. Those at the Fermi level are averaged over about 0.1 eV, so beside a steep edge they take in its tail.", "These states are calculated without spin–orbit coupling, which would split Hf 5d."], "caution": "Some of these results are doubtful; see the notes after them.", "structure": {"cell": {"a": 3.966, "c": 15.773}, "sites": [["Hf", "1a", 0, 0, 0], ["Hf", "2g", 0, 0, 0.2564], ["Pd", "1c", 0.5, 0.5, 0], ["Pd", "1d", 0.5, 0.5, 0.5], ["Pd", "2h", 0.5, 0.5, 0.2518], ["Pd", "4i", 0, 0.5, 0.1258], ["Pd", "4i", 0, 0.5, 0.3779], ["Ga", "1b", 0, 0, 0.5]], "relaxed_in": "r²SCAN", "starting_structure": "a guess, made by putting other elements into another crystal's structure, and relaxing or resizing it with learned potentials"}, "values": {"filled_shells": {"Hf 5d": {"electrons_per_atom": 2.7, "centre_eV": -3.38, "lower_mark_eV": -5.4, "upper_mark_eV": -0.9}, "Pd 4d": {"electrons_per_atom": 9.3, "centre_eV": -3.21, "lower_mark_eV": -5.1, "upper_mark_eV": -1.3}, "Ga 4s": {"electrons_per_atom": 1.3, "centre_eV": -6.25, "lower_mark_eV": -8.4, "upper_mark_eV": -1.0}, "Ga 4p": {"electrons_per_atom": 1.9, "centre_eV": -3.94, "lower_mark_eV": -5.8, "upper_mark_eV": -1.3}}, "states_at_the_fermi_level_per_eV_per_atom": 0.13, "mean_states_per_eV_per_atom_in_ranges_from_the_fermi_level": {"−1.5 to 0 eV": 0.74, "−0.3 to 0 eV": 0.2, "0 to 0.3 eV": 0.11, "0 to 1.5 eV": 0.32}, "shares_at_the_fermi_level_percent": {"Hf 5d": 26, "Pd 4d": 25, "Ga 4p": 9, "Ga 4s": 2, "the rest": 40}, "states_at_the_fermi_level_per_eV_per_atom_of_its_element": {"Hf 5d": 0.18, "Pd 4d": 0.043, "Ga 4s": 0.031, "Ga 4p": 0.17}}, "ground_state": {"method": "r²SCAN", "program": "our DFT code", "energy_above_hull_meV_per_atom": 0, "magnetic_order": "none"}, "notes_on_the_results": {"notes": ["Within 1.5 eV of the Fermi level the density of states, per eV and atom and averaged over about 0.1 eV, is highest (1.71) at the upper end of that range. Within 1.5 eV of the Fermi level it is lowest (0.070) at +0.35 eV.", "The rest of the states lies in shells that aren't named, such as most elements' outer s, or in no orbital, as between the atoms. At the Fermi level it is so large that the named shells are a poor description. Most metals' empty p shells aren't projected on, so their neighbours' counts and shares take in part of that weight."]}, "run_times": {"this_property": ["Our DFT code, r²SCAN single point with density of states (16 atoms, 243 k-points, 1,445-point k-mesh for the density of states): 31 s on 16 vCPUs (AMD EPYC)."]}}